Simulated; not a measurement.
{"series": "Adsorption of the radicals CH3, NH2, OH and F on AlN(10-10), with one NH₂ on each top Al and one H on each top N", "what_changes": "the element", "about": "These values are gathered from the members' own records, and the series may have further members that aren't given here. A pair of members is compared in the methods that have both. The methods disagree on it if two put it in opposite orders, each by more than any stated margin, and it's otherwise too close to tell if one is within that margin. Signs are counted likewise. A percentage is null where the mean size is within the margin. Agreement between methods doesn't show that they're right.", "quantities": [{"quantity": "adsorption energy, in eV", "methods_and_checks": ["Plane-wave PAW DFT, with one adsorbate in a periodic slab's cell. A learned potential proposed the poses, r²SCAN+rVV10 relaxed the best, and the other functionals took its lowest structure, which they relaxed again on metals and left as it was elsewhere, so another form may be lower in them. Each value is for the lowest structure found in which the adsorbate stays whole, counted from the clean slab and the free adsorbate, and is negative for binding. A member that reacted in every start, or in effect in its lowest structure, is missing. Reactions weren't searched for and no barrier was calculated, so a member with no remark on a lower product may be only metastable too. Members can also differ in their cell, as each one's coverage shows, and unlike surfaces in their slab's thickness and in how fully they're ended."], "members": [{"member": "NH2", "note": "1.1 per nm²; hydrogen-bonded; its class is unchecked against measurements", "r²SCAN+rVV10": -0.38, "rev-vdW-DF2": -0.45, "RPBE-D3": -0.42, "HSE06-D3": -0.32, "ωB97M-V": -0.28}, {"member": "OH", "note": "1.1 per nm²; hydrogen-bonded; its class is unchecked against measurements", "r²SCAN+rVV10": -1.01, "rev-vdW-DF2": -1.25, "RPBE-D3": -1.07, "HSE06-D3": -0.75, "ωB97M-V": -0.55}, {"member": "F", "note": "1.1 per nm²; F bonded to the surface's Al at 1.75 Å, hydrogen-bonded; its class is unchecked against measurements", "r²SCAN+rVV10": -2.66, "rev-vdW-DF2": -2.78, "RPBE-D3": -2.49, "HSE06-D3": -2.27, "ωB97M-V": -2.27}], "agreement": {"margin": 0.05, "all methods": {"on_each_member's_sign": {"agree": 3, "disagree": 0}, "on_each_pair's_order": {"agree": 3, "disagree": 0}}, "rev-vdW-DF2 against r²SCAN+rVV10": {"on_each_member's_sign": {"agree": 3, "disagree": 0}, "on_each_pair's_order": {"agree": 3, "disagree": 0}, "mean_difference": -0.143, "mean_absolute_difference_as_percent_of_the_mean_size": 10.6, "mean_absolute_difference_in_changes_between_members_as_percent_of_their_mean_size": 7.5}, "RPBE-D3 against r²SCAN+rVV10": {"on_each_member's_sign": {"agree": 3, "disagree": 0}, "on_each_pair's_order": {"agree": 3, "disagree": 0}, "mean_difference": 0.0233, "mean_absolute_difference_as_percent_of_the_mean_size": 6.7, "mean_absolute_difference_in_changes_between_members_as_percent_of_their_mean_size": 10.1}, "HSE06-D3 against r²SCAN+rVV10": {"on_each_member's_sign": {"agree": 3, "disagree": 0}, "on_each_pair's_order": {"agree": 3, "disagree": 0}, "mean_difference": 0.237, "mean_absolute_difference_as_percent_of_the_mean_size": 17.5, "mean_absolute_difference_in_changes_between_members_as_percent_of_their_mean_size": 14.5}, "ωB97M-V against r²SCAN+rVV10": {"on_each_member's_sign": {"agree": 3, "disagree": 0}, "on_each_pair's_order": {"agree": 3, "disagree": 0}, "mean_difference": 0.317, "mean_absolute_difference_as_percent_of_the_mean_size": 23.5, "mean_absolute_difference_in_changes_between_members_as_percent_of_their_mean_size": 15.8}}}]}